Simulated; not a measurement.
{"title": "Diffusion of Ru through ordered TiAlN₂, as an interstitial", "series": ["Guests in ordered TiAlN₂, between the sites", "Ru in conducting nitrides, between the sites"], "method": "Plane-wave PAW DFT in our DFT code, in a neutral periodic cell of the ideal crystal, of fixed size, at 0 K, with no zero-point energy or spin–orbit coupling. The learned potential PET-OMat-S 1.0 proposed starting structures, and gives none of the values. r²SCAN relaxed them with quicker settings: a 2×2×2 k-mesh, a smearing of 0.2 eV, coarser grids, larger cores for a host's late metals, and plane waves that fade out around 390 eV. r²SCAN's energies are single points at those structures, on a 6×6×6 mesh (interpolated from a coarser one) with that cutoff at 510 eV and a search for lower electronic and magnetic states, and are extrapolated from a smearing of 0.1 eV to none. PBEsol, RPBE and optB86b-vdW gave single points on the coarse mesh, with spin only where r²SCAN has moments and with those structures stretched to each one's own lattice, and take r²SCAN's correction for the mesh. ", "search": "The potential found 10 forms and tried 27 paths between them. r²SCAN then made 11 relaxations, screened the saddles that could matter by single points, and made 3 climbing-image elastic bands, from bent starts. No saddle's vibrations were calculated. The search lets the guest push out a host atom that stays near, but adds no other defect to the ideal crystal. This is diffusion through the perfect lattice, while in a real film grain boundaries are often much faster.", "definitions": "The migration barrier is the highest saddle of the lowest path found on which the guest can travel without end, over the defect's lowest form. The highest saddle over the guest's own element is the solution energy plus the barrier. The guest comes from hexagonal close-packed Ru. A relaxation volume is by how much the defect would swell the crystal at a fixed shape (which the bulk modulus also assumes), and directions are on the conventional cell's three axes.", "known_errors": "Interstitials' barriers in compounds haven't been checked against measurements. In tests, a final mesh 1.6 times as dense moved 9 barriers by 0.01 eV on average (0.4% of their size, and 0.03 eV at most), and 21 vacancies' formation energies by 0.03 eV on average (1.4% of their size, and 0.13 eV at most). Cells of twice the size moved 14 barriers by 0.09 eV on average (3.0% of their size, and 0.39 eV at most), and 12 vacancies' formation energies by 0.07 eV on average (2.3% of their size, and 0.29 eV at most). VASP in our DFT code's place moved 7 barriers by 0.01 eV on average (0.3% of their size, and 0.02 eV at most), and 4 vacancies' formation energies by 0.01 eV on average (0.3% of their size, and 0.02 eV at most). The search can miss a lower path or form. Of 53 routes that a test searched again, twice as hard and with other potentials, 4 ended with a saddle or a resting form over 0.1 eV lower, and 2 with one that much higher, by up to 23% of the barrier. ", "host": {"name": "ordered TiAlN₂", "structure": "rock salt with its two metals in the γ-LiFeO₂ order, as a model of the random alloy", "space_group": "I4_1/amd (141)", "r²SCAN lattice constants, Å": [4.155, 4.155, 8.316], "r²SCAN bulk modulus, GPa": 278, "supercell": "128 sites, at least 11.75 Å from their images", "formation energy, eV per atom": {"r²SCAN": -1.56, "PBEsol": -1.51, "RPBE": -1.14, "optB86b-vdW": -1.54}, "r²SCAN mean Bader charges, e": {"Ti": 1.85, "Al": 2.54, "N": -2.19}}, "values": {"migration barrier, eV": {"r²SCAN": 1.56, "PBEsol": 1.49, "RPBE": 1.48, "optB86b-vdW": 1.53}, "solution energy, eV": {"r²SCAN": 9.27, "PBEsol": 9.16, "RPBE": 8.47, "optB86b-vdW": 8.97}, "highest saddle over the guest's own element, eV": {"r²SCAN": 10.83, "PBEsol": 10.65, "RPBE": 9.94, "optB86b-vdW": 10.5}, "directions": "That barrier is for travel along [1 0 0] or any equivalent.", "migration barrier in all three dimensions, eV": {"r²SCAN": 1.75, "PBEsol": 1.54, "RPBE": 1.67, "optB86b-vdW": 1.62}, "agreement": "r²SCAN, PBEsol, RPBE and optB86b-vdW put the migration barrier from 1.48 to 1.56 eV, a spread of 5% of r²SCAN's value."}, "rates": {"about": "Each is log₁₀ of a rate in s⁻¹, as ν exp(−E/kT) with that functional's energy. ν is 4.4 THz, the frequency in a sine-shaped well of the limiting hop's r²SCAN height, length and mass. That leaves out the entropy and the number of equivalent hops, which can add two or more decades, and an error of 0.1 eV is 0.75 decades at 400 °C.", "one interstitial's passages over the highest saddle": {"100 °C": {"r²SCAN": -8.5, "PBEsol": -7.5, "RPBE": -7.3, "optB86b-vdW": -8.0}, "400 °C": {"r²SCAN": 0.9, "PBEsol": 1.5, "RPBE": 1.6, "optB86b-vdW": 1.2}, "800 °C": {"r²SCAN": 5.3, "PBEsol": 5.6, "RPBE": 5.7, "optB86b-vdW": 5.5}}}, "the lowest form, in r²SCAN": {"form": "The guest lies off the sites, 1.35 Å from the nearest. Empty or shared site: Al (1.3 Å from the guest). An atom of Al (2.1 Å from the guest) lies off the sites, 1.82 Å from an atom of N.", "guest's nearest atoms' distances, Å": {"N": [1.94, 1.98, 2.22, 2.47], "Al": [2.13, 2.23], "Ti": [2.31, 2.39]}, "guest's Bader charge, e": -0.78, "guest's Bader volume, Å³": 15.2, "guest's moment, μB": 0.0, "relaxation volume, Å³": 26.3, "atoms around the guest (x y z from it, Å)": "N -1.60 -0.46 0.99; N 1.28 -0.43 -1.44; Al 1.46 -0.89 1.27; N 0.99 1.75 0.94; Al -1.48 -0.68 -1.52; Ti -1.24 1.71 0.94; Ti 1.02 1.66 -1.37; N -1.17 1.68 -1.39; Ti -1.07 -2.43 0.76; Ti 0.92 -2.41 -1.18; Ti -1.06 -0.46 2.83; N 1.07 -2.70 1.01; N 1.03 -0.49 2.98; N -1.19 -2.61 -1.41; N 3.18 -0.50 0.76; Al 3.14 -0.48 -1.26; Al 0.99 1.61 2.90"}, "the highest saddle, in r²SCAN": {"on a hop in which": "the guest moves 1.92 Å and an atom of Al moves 1.0 Å", "guest's nearest atoms' distances, Å": {"N": [1.91, 1.97], "Ti": [1.98, 2.43, 2.43], "Al": [2.17]}, "guest's Bader charge, e": -0.31, "guest's Bader volume, Å³": 13.5, "guest's moment, μB": 0.01, "relaxation volume, Å³": 27.0, "atoms around the guest (x y z from it, Å)": "N -1.20 0.00 -1.48; N 1.58 0.00 1.19; Ti -1.23 0.00 1.55; Al 1.73 0.00 -1.31; Ti -0.84 -2.00 -1.08; Ti -0.84 2.00 -1.08; N -0.88 2.11 1.25; N -0.88 -2.12 1.25; N 1.36 2.08 -0.95; N 1.36 -2.08 -0.95; Al 1.35 2.07 1.08; Al 1.35 -2.07 1.08; N -3.03 0.00 0.96; Al -3.01 0.00 -1.07; Al -0.76 0.00 -3.23; N 1.32 0.00 -3.09; Ti 1.32 0.00 3.20"}, "path": {"about": "Energies here are r²SCAN's with the quicker settings, over form A, which is the lowest with the final ones. These hops can be repeated without end, and each round advances the guest by 2.08 Å along [1 0 0] on average.", "forms": {"A": {"energy, eV": 0.0, "form": "The guest lies off the sites, 1.35 Å from the nearest. Empty or shared site: Al (1.3 Å from the guest). An atom of Al (2.1 Å from the guest) lies off the sites, 1.82 Å from an atom of N."}}, "hops": [{"from": "A", "to": "A", "in which": "the guest moves 1.05 Å", "top, eV": 0.78}, {"from": "A", "to": "A", "in which": "the guest moves 1.92 Å and an atom of Al moves 1.0 Å", "top, eV": 1.61}]}, "run_times": ["r²SCAN relaxation of the perfect supercell, in our DFT code (128 atoms): 61 s on 16 vCPUs (AMD EPYC).", "r²SCAN single points at the full cutoff, on the fine mesh with a search for lower electronic states, and on the coarse mesh, in our DFT code, 4 runs (128 to 129 atoms): 748 to 1,796 s each on 16 vCPUs (AMD EPYC).", "single points in PBEsol, RPBE, optB86b-vdW, in our DFT code, 2 runs (128 to 129 atoms): 77 to 1,045 s each on 8 vCPUs (AMD EPYC, Intel Xeon).", "relaxations of a reference crystal or molecule in each functional, in our DFT code, 10 runs (2 to 8 atoms): 4 to 107 s each on 8 vCPUs (AMD EPYC).", "a search for forms and paths with the learned potential PET-OMat-S 1.0, which only proposes structures (129 atoms): 722 s on 8 vCPUs (AMD EPYC).", "a stretch of the search for the lowest path, which is many r²SCAN relaxations and elastic bands, in our DFT code (129 atoms): 1,489 s on 16 vCPUs (AMD EPYC).", "single points in HSE06, in our DFT code (129 atoms): 354 s on one H200."]}